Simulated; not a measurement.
{"material": "amorphous Ge₂₂As₁₉Si₁₅Se₄₄", "family": "chalcogenide glasses", "design": {"Ge": 22, "As": 19, "Sb": 0, "Si": 15, "Ga": 0, "chalcogens": {"Se": 100}}, "nominal_atomic_percent": {"Ge": 22, "As": 19, "Si": 15, "Se": 44.0}, "method": "One small cell of this glass, which a learned potential quenched from the melt. r²SCAN-D3 in the DFT code relaxed the atoms without spin, in a cell whose volume the potential had set, and HSE06 was run on the result. A gap lies between a cell's highest filled and lowest empty levels at Γ. The gap without tail states leaves about four orbitals per hundred atoms out of each band. The formation energy is from the elements' crystals, with no correction. The quench is many orders of magnitude faster than any real melt's, and the glass has no hydrogen or pores, so a deposited film may be denser or lighter. This composition may crystallise or unmix when it is really melted. In tests r²SCAN-D3 lowered the potential's resting cells by 20 to 75 meV/atom, so the potential's structures are approximate.", "check_against_measurements": "None of these values has been checked against measurements.", "atoms_in_the_cell": {"As": 16, "Ge": 18, "Se": 36, "Si": 12}, "shows_crystalline_order": false, "formation_energy_ev_per_atom": -0.139, "r2scan_gap_ev": 0.424, "r2scan_gap_without_tail_states_ev": 1.409, "hse06_gap_ev": 0.696, "hse06_gap_without_tail_states_ev": 1.792, "relaxation": {"converged": true, "steps": 14, "energy_change_ev": -2.58, "largest_force_left_ev_per_angstrom": 0.058}, "structure_from_the_learned_potential": {"cubic_cell_side_angstrom": 13.213, "positions_angstrom": {"As": [[11.841, 7.987, 3.528], [4.729, 3.914, 8.261], [9.33, 5.523, 3.932], [5.688, 13.177, 8.266], [3.871, 7.37, 8.88], [11.179, 11.931, 5.144], [2.712, 7.56, 11.033], [11.543, 6.004, 5.004], [4.416, 2.234, 3.443], [8.782, 8.082, 0.704], [2.365, 3.3, 0.091], [7.285, 0.136, 0.74], [9.293, 11.991, 1.246], [8.154, 2.973, 10.048], [4.101, 3.881, 11.596], [10.211, 2.591, 8.753]], "Ge": [[4.22, 3.917, 1.575], [1.976, 7.166, 7.267], [9.442, 12.716, 3.584], [10.241, 0.099, 8.971], [5.647, 11.504, 1.419], [10.793, 9.503, 5.186], [10.185, 4.127, 2.123], [2.818, 3.203, 5.24], [6.615, 2.243, 8.234], [12.964, 0.544, 11.25], [7.427, 0.906, 11.476], [7.042, 1.558, 2.847], [6.641, 5.134, 9.762], [1.035, 12.769, 13.15], [7.807, 10.094, 1.862], [3.845, 0.072, 2.246], [2.943, 5.656, 5.46], [3.339, 9.906, 11.598]], "Se": [[1.701, 6.087, 3.456], [0.085, 5.877, 8.129], [5.225, 0.456, 10.57], [0.447, 2.709, 10.393], [5.491, 10.265, 12.512], [2.096, 9.964, 3.206], [0.461, 2.793, 5.03], [4.496, 9.909, 6.057], [12.751, 6.154, 12.482], [8.389, 9.221, 4.177], [12.431, 12.472, 9.298], [8.734, 12.118, 10.619], [0.802, 9.203, 6.644], [10.054, 6.62, 10.211], [10.909, 1.329, 12.25], [10.744, 9.261, 13.08], [1.523, 10.436, 13.057], [12.717, 9.045, 9.966], [1.852, 12.634, 5.463], [3.084, 11.041, 9.472], [6.44, 6.884, 11.41], [5.257, 5.987, 4.816], [12.506, 3.897, 1.794], [13.209, 13.02, 2.108], [10.173, 8.319, 7.208], [9.217, 12.19, 7.112], [4.337, 6.374, 1.231], [6.77, 9.629, 8.777], [3.102, 0.875, 0.026], [7.418, 2.966, 6.058], [9.183, 4.627, 0.019], [9.553, 2.007, 3.255], [7.507, 6.21, 7.786], [3.262, 2.132, 7.302], [7.153, 12.774, 4.274], [5.895, 3.336, 13.126]], "Si": [[4.382, 6.227, 12.162], [6.16, 4.828, 6.548], [11.424, 2.967, 10.742], [2.333, 10.38, 5.447], [10.907, 5.012, 11.769], [4.465, 9.635, 8.339], [11.763, 7.486, 8.608], [1.863, 12.252, 3.187], [7.537, 11.761, 8.666], [11.593, 7.854, 11.531], [9.587, 7.645, 2.909], [13.151, 4.663, 3.836]]}}, "structure_relaxed_by_dft": {"cubic_cell_side_angstrom": 13.213, "positions_angstrom": {"As": [[11.967, 7.972, 3.361], [4.665, 3.949, 8.437], [9.22, 5.513, 3.614], [5.633, 0.069, 8.513], [4.009, 7.302, 8.905], [11.444, 12.051, 4.831], [2.806, 7.356, 11.035], [11.319, 6.034, 4.828], [4.018, 2.434, 3.606], [9.024, 8.209, 0.47], [2.289, 3.222, 13.036], [7.013, 12.917, 0.799], [9.265, 12.044, 1.156], [8.131, 3.089, 9.873], [4.331, 3.743, 11.648], [10.188, 2.808, 8.561]], "Ge": [[3.895, 3.914, 1.587], [2.067, 7.097, 7.327], [9.385, 12.753, 3.481], [10.307, 0.316, 8.847], [5.426, 11.074, 1.725], [10.911, 9.569, 4.96], [10.17, 3.955, 1.927], [2.421, 3.07, 5.434], [6.536, 2.314, 8.161], [0.089, 0.626, 10.778], [7.494, 1.164, 11.885], [6.78, 1.385, 2.695], [6.688, 5.198, 9.566], [0.792, 12.831, 13.062], [7.919, 10.077, 1.797], [3.537, 0.244, 2.416], [2.764, 5.502, 5.504], [3.35, 9.706, 11.698]], "Se": [[1.55, 5.95, 3.495], [0.07, 5.938, 8.129], [5.36, 0.384, 10.842], [0.582, 2.827, 9.802], [5.458, 9.901, 12.712], [2.415, 9.929, 3.3], [0.021, 2.883, 5.339], [4.663, 9.917, 6.219], [12.802, 6.235, 12.658], [8.558, 9.172, 4.155], [12.463, 12.601, 8.867], [8.904, 12.525, 10.606], [0.923, 9.074, 6.593], [10.268, 6.883, 10.312], [11.347, 1.485, 12.032], [10.981, 9.525, 13.127], [1.532, 10.49, 13.022], [12.965, 9.186, 10.043], [1.79, 12.456, 5.665], [3.175, 10.964, 9.628], [6.645, 6.701, 11.474], [5.019, 5.977, 4.861], [12.505, 3.698, 1.793], [12.638, 12.228, 2.698], [10.394, 8.588, 7.228], [9.163, 12.25, 7.189], [4.143, 6.352, 1.2], [6.861, 9.741, 9.037], [2.984, 0.886, 0.039], [7.095, 2.971, 5.917], [9.286, 4.433, 12.947], [9.272, 2.078, 3.225], [7.455, 6.352, 7.584], [3.19, 1.997, 7.293], [7.218, 12.902, 4.448], [5.83, 3.195, 0.29]], "Si": [[4.523, 6.113, 12.167], [6.002, 4.857, 6.612], [11.642, 3.105, 10.456], [2.522, 10.301, 5.53], [11.109, 5.056, 11.672], [4.597, 9.613, 8.496], [11.95, 7.708, 8.628], [1.647, 12.129, 3.387], [7.541, 11.931, 8.797], [11.838, 8.053, 11.654], [9.706, 7.665, 2.695], [12.952, 4.583, 3.862]]}}, "run_times": ["a learned potential's quench at 0.5 K/ps in LAMMPS, 4 melts to a run, 4 runs (400 atoms): 6,859 to 6,954 s each on 4 vCPUs (AMD EPYC).", "a learned potential's quench of 6 small cells in LAMMPS (82 atoms): 356 s on 4 vCPUs (AMD EPYC).", "r²SCAN-D3 relaxation, 6 runs (77 to 82 atoms): 89 to 296 s each on 16 vCPUs (AMD EPYC, Intel Xeon).", "r²SCAN-D3 single point, 6 runs (77 to 82 atoms): 9 to 18 s each on 16 vCPUs (AMD EPYC, Intel Xeon).", "HSE06 single point, 6 runs (77 to 82 atoms): 23 to 42 s each on 16 vCPUs (AMD EPYC, Intel Xeon)."]}